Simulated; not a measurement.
{"formula": "Cs3GeS3", "space_group": "C2/m", "property": "relaxed structure and formation energy", "method": {"name": "r²SCAN+rVV10", "program": "dft"}, "notes": ["A learned potential took the relaxation's first steps, and DFT finished it. No distortion of lower symmetry was looked for, except any that an order of spins or orbitals brings, so the crystal may be unstable against one.", "The hull is built from a list of measured and predicted phases of these elements, in the same method. Most of those were relaxed by a learned potential and then loosely by DFT, which in a few left the potential's cell as it was.", "A label such as Cs1 counts that element's sites, in the structure's order.", "The formation energy is relative to bcc Cs, diamond Ge and orthorhombic S₈.", "The gap in r²SCAN+rVV10 is typically 20 to 30% too narrow, by our tests."], "caution": "Some of these results are doubtful; see the notes after them.", "structure": {"cell": {"a": 9.297, "b": 13.326, "c": 8.602, "beta": 115.08}, "sites": [["Cs", "4e", 0.25, 0.25, 0], ["Cs", "4h", 0, 0.1711, 0.5], ["Cs", "4i", 0.2721, 0, 0.3145], ["Ge", "4i", 0.3881, 0, 0.8507], ["S", "4i", 0.1509, 0, 0.8603], ["S", "8j", 0.0919, 0.363, 0.2893]], "relaxed_in": "r²SCAN+rVV10", "before_relaxation": {"source": "a guess, made by putting other elements into another crystal's structure, and relaxing or resizing it with learned potentials", "space_group": "C2/m", "cell": {"a": 9.387, "b": 13.454, "c": 8.745, "beta": 115.81}, "sites": [["Cs", "4e", 0.25, 0.25, 0], ["Cs", "4h", 0, 0.1706, 0.5], ["Cs", "4i", 0.2753, 0, 0.3131], ["Ge", "4i", 0.3878, 0, 0.8509], ["S", "4i", 0.1519, 0, 0.8587], ["S", "8j", 0.0931, 0.3644, 0.2881]]}}, "values": {"formation_energy_eV_per_atom": -1.259, "energy_above_hull_meV_per_atom": 0, "cohesive_energy_eV_per_atom": 3.49, "band_gap_eV": 2.49, "gap_is_direct": false, "least_direct_gap_eV": 2.61, "density_g_per_cm3": 3.91, "volume_Å3_per_atom": 34.48, "magnetic_order": "none", "dimensions_of_bonding": 3, "is_polar": false, "nearest_neighbours_Å": {"Ge–S": 2.24, "Cs–S": 3.44}, "neighbours": {"Cs1": "6 S (2 at 3.44, 2 at 3.53 and 2 at 3.71 Å)", "Cs2": "6 S (2 at 3.44, 2 at 3.47 and 2 at 3.62 Å)", "Cs3": "6 S (3 at 3.57, 1 at 3.58 and 2 at 3.59 Å)", "Ge": "3 S at 2.24 Å and 1 Ge at 2.53 Å [GeS₃, with angles of 109°]", "S1": "1 Ge at 2.24 Å and 6 Cs at 3.53 to 3.62 Å", "S2": "1 Ge at 2.24 Å and 6 Cs at 3.44 to 3.71 Å"}, "shortest_distances_of_other_pairs_Å": {"Cs–Ge": 3.97}, "lowest_mixture_of_other_formulas": [{"formula": "Cs4GeS4", "space_group": "P-43n", "share_of_atoms": 0.964, "formation_energy_eV_per_atom": -1.289, "structure_is_by_analogy": true}, {"formula": "Ge", "share_of_atoms": 0.036}], "energy_above_that_mixture_meV_per_atom": -16}, "notes_on_the_results": {"notes": ["Another structure of this formula, one built by analogy with a form of Cs₃GeSe₃, in space group C2/c, is level with the crystal, and has nearly the same volume.", "The relaxed crystal is itself among the listed phases, one built by analogy with a form of K₃GeS₃.", "No moments survive from a start with parallel spins.", "The band gap is indirect, from a point near k = (0.2, 1, 0) to a point near k = (0.31, 0, 0.3). The least direct gap lies at a point near k = (0.43, 0, 0.22). Here k is in the reciprocal axes of the conventional cell."], "on_the_method": {"known_error": "On compounds with a large volume per atom in our tests, it missed measured formation enthalpies by 0.06 eV per atom and volumes by 1.7% on average. Its competing phases and elements may have used any of our builds. Put on one zero, their energies agreed within 0.13 meV per atom in nine of ten, but about one magnetic run in fifty ended in another state."}}, "run_times": {"relaxation_and_ground_state": ["The learned potential PET-MAD, first guess at the structure, which DFT may not use (14 atoms): 10 s on 4 vCPUs (AMD EPYC).", "r²SCAN+rVV10 single point, 2 runs (14 atoms): 7 s (3×3×3 k-mesh, spin-polarised) and 9 s (84 k-points) on 16 vCPUs (AMD EPYC).", "r²SCAN+rVV10 relaxation (14 atoms, 3×3×3 k-mesh, 6 steps): 9 s on 16 vCPUs (AMD EPYC).", "r²SCAN+rVV10 single point with band energies, 3 runs (14 atoms, 3×3×3 k-mesh): from 9 s (bands at 20 k-points) to 16 s (bands at 28 k-points) on 16 vCPUs, summing to 37 s.", "Together these used 17 vCPU-minutes."]}}